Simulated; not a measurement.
{"property": "how strain changes a point defect's energies", "host": "wurtzite ZnO", "formula": "ZnO", "defect": "Au on a site of Zn", "symbol": "Au_Zn", "method": "Plane-wave PAW DFT, in a supercell of 300 sites with one k-point at Γ, Gaussian smearing of 0.01 eV and no symmetry, at 0 K and without vibrations, dispersion or spin–orbit coupling. Each charge starts from its own lowest site, structure and spin, which a search of many sites, rebonded shapes and random moves had found in r²SCAN and HSE06, without strain. HSE06 relaxed the atoms to 0.005 eV/Å without strain, and to 0.01 at each strain of the series. DD-r²SCAN and r²SCAN each moved the atoms again, without strain. Each method has its own lattice and elastic constants, and its cutoff's middle is 510 eV in HSE06, 570 eV in DD-r²SCAN and 570 eV in r²SCAN. DD-r²SCAN is a dielectric-dependent global hybrid on r²SCAN, whose 23.1% of exact exchange is the inverse of r²SCAN's optical permittivity. Each relaxed cell was searched for lower electronic states, with an open shell's net spin held. A strained one starts from the unstrained structure and magnetic order, so another form may come lower under strain. Dipoles come from the stress less the perfect supercell's, averaged over the defect's own symmetry. Charged formation energies have Kumagai and Oba's correction, with r²SCAN's static permittivity and its slope in the strain. Their dipoles take the band edge's own slope, in place of the program's estimated offset.", "known_error": "Against measurements, and as a share of their mean size, HSE06 missed the volumes of 12 dopants in Si, Ge, GaAs and diamond by 20% on average, the pressure shifts of 16 levels in Si, Ge, GaAs and InP by 19%, and the traceless dipoles of 6 defects in Si and diamond by 26%, with every clear sign right. Most of those levels' shifts are largely the band's own. No other host was checked, and so no oxide or nitride.", "definitions": "Strain and stress are positive in tension. The conventional cell's a lies along x and its b in the plane of x and y, and tensors are listed as xx, yy, zz, yz, xz and xy. The elastic dipole is minus the formation energy's slope in the strain, with the atoms' chemical potentials fixed. The relaxation volume is that energy's slope in the pressure, where 1 Å³ is 6.24 meV/GPa. It's the crystal's change of volume at a fixed number of sites. An atom's listed neighbours are only its nearest, and may leave out bonds that are over about a tenth longer. A charged defect's values depend on where its electrons go, and have the Fermi level tied to the valence band's top unless they name the conduction band. Where a strain splits either edge, dipoles and slopes take its mean, while the series takes the highest valence state and the lowest conduction one. Under biaxial strain the crystal is a film on the named plane with a free face, and under uniaxial stress a bar along the named direction with free sides, both by linear elasticity. Slopes are for the printed orientation under each equivalent plane or direction. The series takes at each sign the one that lowers the energy most, as if the defect could turn. Each charge is oriented and turned by itself, so the difference of two charges' printed slopes needn't be a level's. The values hold only for the printed form and its copies under the host's symmetry. Any form on an unlike site or along an unlike bond (basal instead of along c, or the reverse) wasn't strained, though it can lie close in energy and have slopes of the other sign.", "notes": ["By the search it can also take the charge +2, at which it wasn't strained.", "At a biaxial strain of -2% in HSE06, the charge 0 may have changed its form, as an atom moved 0.20 Å and its energy is 15 meV lower than the stresses account for."], "host_crystal": {"space_group": "P6_3mc", "a_b_c_Å": {"HSE06": [3.249, 3.249, 5.221], "DD-r²SCAN": [3.226, 3.226, 5.176], "r²SCAN": [3.236, 3.236, 5.211]}, "volume_per_atom_Å3": {"HSE06": 11.94, "DD-r²SCAN": 11.66, "r²SCAN": 11.81}, "bulk_modulus_GPa": {"HSE06": 145, "DD-r²SCAN": 158, "r²SCAN": 150}, "elastic_constants_in_HSE06_GPa": {"C11": 213, "C12": 121, "C13": 105, "C33": 219, "C44": 43, "C66": 46}, "band_gap_eV": {"HSE06": 2.52, "DD-r²SCAN": 3.41, "r²SCAN": 1.26}, "gap_under_pressure_meV_per_GPa": {"HSE06": 16.1, "DD-r²SCAN": 15.4, "r²SCAN": 10.3}, "dipole_to_add_per_unit_charge_for_the_conduction_band_in_HSE06_eV": [1.6, 1.6, 3.6, 0.0, 0.0, 0.0]}, "states": [{"charge": 1, "net_spin_μB": 0, "structure_in_HSE06": {"point_group_within_0.1_Å": "m", "in_words": "One Au has 4 O at 2.02 to 2.06 Å, and lies 0.47 Å from a site of Zn, which in the perfect crystal has 4 neighbours at a mean 1.98 Å. One O lies between the sites, with 3 Zn at 2.01 to 2.12 Å and 1 Au at 2.02 Å. A site of O, which in the perfect crystal has 4 neighbours at a mean 1.98 Å, is empty, with 3 Zn at 2.08 to 2.18 Å and 1 Zn at 2.45 Å from its middle. The host's other largest moves are Zn by 0.46 Å, O by 0.32 Å and O by 0.32 Å.", "nearest_atoms_Å": ["Au 0.00 -0.19 1.66", "O 0.00 0.00 -0.36", "Zn -1.81 -0.83 -0.62", "Zn 1.81 -0.83 -0.62", "O -1.93 -0.75 1.43", "O 1.93 -0.75 1.43", "O 0.00 0.03 3.71", "Zn 0.00 2.12 -0.52", "Zn 0.00 0.17 -3.73"]}, "Bader_charges_and_volumes_in_HSE06": "Au +1.17 e and 16.5 Å³; O -1.13 e and 13.6 Å³; the perfect host's O -1.31 e and 13.4 Å³; the perfect host's Zn +1.31 e and 10.4 Å³", "elastic_dipole_eV": {"HSE06": [17.7, 10.9, 5.2, -0.2, 0.0, 0.0], "DD-r²SCAN": [18.5, 11.1, 4.9, -0.1, 0.0, 0.0], "r²SCAN": [18.0, 11.2, 5.5, -0.1, 0.0, 0.0]}, "relaxation_volume_Å3": {"HSE06": 12.2, "DD-r²SCAN": 11.4, "r²SCAN": 12.3}, "relaxation_volume_with_the_Fermi_level_at_the_conduction_band_Å3": {"HSE06": 14.8, "DD-r²SCAN": 13.9, "r²SCAN": 13.9}, "slopes_of_the_formation_energy": {"meV_per_%_of_biaxial_strain": {"(0 0 1)": {"HSE06": -236, "DD-r²SCAN": -246, "r²SCAN": -236}}, "meV_per_%_of_strain_under_uniaxial_stress": {"[1 0 0]": {"HSE06": -115, "DD-r²SCAN": -121, "r²SCAN": -112}, "[1 1 0], [0 1 0]": {"HSE06": -42, "DD-r²SCAN": -41, "r²SCAN": -37}}}}, {"charge": 0, "net_spin_μB": 1, "structure_in_HSE06": {"point_group_within_0.04_Å": "m", "in_words": "One Au has 2 O at 2.04 Å and 1 O at 2.25 Å, and lies 0.57 Å from a site of Zn, which in the perfect crystal has 4 neighbours at a mean 1.98 Å. The host's other largest moves are O by 0.32 Å and O by 0.32 Å. The largest moments, in μB, are 0.48 on Au and 0.22 on O.", "nearest_atoms_Å": ["Au 0.00 0.00 0.00", "O 1.37 -1.45 -0.42", "O -0.57 1.91 -0.42", "O -0.40 -0.23 2.21"]}, "Bader_charges_and_volumes_in_HSE06": "Au +0.77 e and 19.2 Å³", "elastic_dipole_eV": {"HSE06": [6.9, 9.2, 3.7, 0.3, 0.5, -2.1], "DD-r²SCAN": [7.3, 9.8, 3.9, 0.2, 0.4, -2.1], "r²SCAN": [6.3, 8.6, 4.5, 0.2, 0.4, -2.0]}, "relaxation_volume_Å3": {"HSE06": 7.2, "DD-r²SCAN": 7.0, "r²SCAN": 6.9}, "slopes_of_the_formation_energy": {"meV_per_%_of_biaxial_strain": {"(0 0 1)": {"HSE06": -126, "DD-r²SCAN": -131, "r²SCAN": -104}}, "meV_per_%_of_strain_under_uniaxial_stress": {"[1 0 0], [1 1 0]": {"HSE06": -18, "DD-r²SCAN": -18, "r²SCAN": -10}, "[0 1 0]": {"HSE06": -70, "DD-r²SCAN": -72, "r²SCAN": -61}}}}, {"charge": -1, "net_spin_μB": 0, "structure_in_HSE06": {"point_group_within_0.1_Å": "m", "in_words": "One Au has 2 O at 2.03 Å and 4 Zn at 2.76 to 2.81 Å, and lies 0.81 Å from a site of Zn, which in the perfect crystal has 4 neighbours at a mean 1.98 Å. The host's other largest moves are O by 0.38 Å and O by 0.38 Å.", "nearest_atoms_Å": ["Au 0.00 0.00 0.00", "O -0.70 1.89 -0.29", "O 1.29 -1.55 -0.29", "Zn 1.07 2.51 0.41", "Zn 2.71 -0.33 0.41", "Zn -0.62 1.53 -2.27", "Zn 1.01 -1.30 -2.27"]}, "Bader_charges_and_volumes_in_HSE06": "Au +0.40 e and 21.0 Å³", "elastic_dipole_eV": {"HSE06": [8.3, 9.0, 7.8, 0.1, 0.2, -0.5], "DD-r²SCAN": [8.6, 9.3, 7.6, 0.1, 0.2, -0.6], "r²SCAN": [7.5, 8.1, 6.9, 0.1, 0.2, -0.5]}, "relaxation_volume_Å3": {"HSE06": 9.2, "DD-r²SCAN": 8.6, "r²SCAN": 8.0}, "relaxation_volume_with_the_Fermi_level_at_the_conduction_band_Å3": {"HSE06": 6.6, "DD-r²SCAN": 6.1, "r²SCAN": 6.3}, "slopes_of_the_formation_energy": {"meV_per_%_of_biaxial_strain": {"(0 0 1)": {"HSE06": -98, "DD-r²SCAN": -101, "r²SCAN": -85}}, "meV_per_%_of_strain_under_uniaxial_stress": {"[1 0 0], [1 1 0]": {"HSE06": -23, "DD-r²SCAN": -22, "r²SCAN": -18}, "[0 1 0]": {"HSE06": -36, "DD-r²SCAN": -38, "r²SCAN": -32}}}}], "levels": [{"transition": "(+1/0)", "above_the_valence_band_eV": {"HSE06": 1.05, "DD-r²SCAN": 1.28, "r²SCAN": 0.04}, "growth_of_its_distance_from_the_valence_band_meV_per_GPa": {"HSE06": -31, "DD-r²SCAN": -28, "r²SCAN": -33}, "growth_of_its_distance_from_the_conduction_band_meV_per_GPa": {"HSE06": 47, "DD-r²SCAN": 43, "r²SCAN": 44}}, {"transition": "(0/-1)", "above_the_valence_band_eV": {"HSE06": 1.54, "DD-r²SCAN": 1.97, "r²SCAN": 0.7}, "growth_of_its_distance_from_the_valence_band_meV_per_GPa": {"HSE06": 13, "DD-r²SCAN": 10, "r²SCAN": 7}, "growth_of_its_distance_from_the_conduction_band_meV_per_GPa": {"HSE06": 4, "DD-r²SCAN": 6, "r²SCAN": 3}}], "agreement_of_the_methods": "Each of the defect's volumes and slopes has 3 methods. Of the 18 that aren't close to zero, they agree on every sign, and their range is a median 14% of the largest size. They agree on the order of the charges' volumes.", "series_in_HSE06": {"hydrostatic_pressure": {"volume_change_%": [-1.5, 0.0, 1.5], "pressure_GPa": [2.25, 0.0, -2.1], "band_gap_eV": [2.559, 2.524, 2.489], "charge_+1": {"change_in_formation_energy_meV": [165, 0, -166], "the_same_at_the_conduction_band_meV": [200, 0, -201], "mean_distance_from_Au_to_its_4_nearest_O_Å": [2.026, 2.031, 2.035]}, "charge_0": {"change_in_formation_energy_meV": [98, 0, -98], "mean_distance_from_Au_to_its_3_nearest_O_Å": [2.104, 2.11, 2.116]}, "charge_-1": {"change_in_formation_energy_meV": [123, 0, -127], "mean_distance_from_Au_to_its_2_nearest_O_Å": [2.034, 2.034, 2.034]}, "(+1/0)_above_the_valence_band_eV": [0.98, 1.047, 1.116], "(0/-1)_above_the_valence_band_eV": [1.561, 1.536, 1.507]}, "biaxial_strain_on_(0 0 1)": {"strain_%": [-2.0, -1.0, 0.0, 1.0, 2.0], "stress_GPa": [-4.88, -2.39, 0.0, 2.27, 4.43], "volume_change_per_unit_strain": 1.04, "band_gap_eV": [2.508, 2.519, 2.524, 2.523, 2.516], "rise_of_the_valence_top_beyond_its_mean_slope_meV": [2, 1, 0, 1, 3], "charge_+1": {"change_in_formation_energy_meV": [466, 234, 0, -237, -475], "the_same_at_the_conduction_band_meV": [450, 229, 0, -238, -483], "mean_distance_from_Au_to_its_4_nearest_O_Å": [2.026, 2.028, 2.031, 2.033, 2.034]}, "charge_0": {"change_in_formation_energy_meV": [201, 122, 0, -128, -260], "mean_distance_from_Au_to_its_3_nearest_O_Å": [2.197, 2.115, 2.11, 2.109, 2.11]}, "charge_-1": {"change_in_formation_energy_meV": [182, 94, 0, -102, -215], "mean_distance_from_Au_to_its_2_nearest_O_Å": [2.032, 2.033, 2.034, 2.036, 2.035]}, "(+1/0)_above_the_valence_band_eV": [0.781, 0.935, 1.047, 1.156, 1.262], "(0/-1)_above_the_valence_band_eV": [1.518, 1.508, 1.536, 1.562, 1.581]}, "uniaxial_stress_along_[1 0 0]_unless_another_is_named": {"strain_%": [-1.0, 0.0, 1.0], "stress_GPa": [-1.33, 0.0, 1.3], "volume_change_per_unit_strain": 0.29, "band_gap_eV": [2.506, 2.524, 2.507], "rise_of_the_valence_top_beyond_its_mean_slope_meV": [17, 0, 16], "charge_+1": {"direction": ["[1 1 0]", null, "[1 0 0]"], "change_in_formation_energy_meV": [57, 0, -99], "the_same_at_the_conduction_band_meV": [39, 0, -116], "mean_distance_from_Au_to_its_4_nearest_O_Å": [2.03, 2.031, 2.031]}, "charge_0": {"direction": ["[1 0 0]", null, "[0 1 0]"], "change_in_formation_energy_meV": [17, 0, -69], "mean_distance_from_Au_to_its_3_nearest_O_Å": [2.112, 2.11, 2.112]}, "charge_-1": {"direction": ["[1 0 0]", null, "[0 1 0]"], "change_in_formation_energy_meV": [4, 0, -52], "mean_distance_from_Au_to_its_2_nearest_O_Å": [2.035, 2.034, 2.037]}, "(+1/0)_above_the_valence_band_eV": [1.007, 1.047, 1.077], "(0/-1)_above_the_valence_band_eV": [1.524, 1.536, 1.552]}}, "run_times": ["HSE06 relaxation and search for lower states of the perfect supercell, in the DFT code (300 atoms): 42 s on one H200.", "HSE06 relaxation and search for lower states, in the DFT code, 4 runs (300 atoms): 54 to 83 s each on one H100.", "HSE06 relaxations and searches for lower states under strain of the perfect supercell, in the DFT code, 5 runs (300 atoms): 83 to 149 s each on one H200.", "HSE06 relaxations and searches for lower states under strain, in the DFT code, 3 runs (300 atoms): 379 to 478 s each on one H100.", "DD-r²SCAN relaxation and search for lower states of the perfect supercell, in the DFT code (300 atoms): 66 s on one H200.", "DD-r²SCAN relaxation and search for lower states, in the DFT code, 3 runs (300 atoms): 78 to 104 s each on one H100.", "r²SCAN relaxation and search for lower states of the perfect supercell, in the DFT code (300 atoms): 86 s on 32 vCPUs (AMD EPYC).", "r²SCAN relaxation and search for lower states, in the DFT code, 3 runs (300 atoms): 249 to 649 s each on 32 vCPUs (AMD EPYC 9755, Intel Xeon)."]}